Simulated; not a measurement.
{"material": "Pnma NiGe(001) on Pca2₁ CoAsS(010)", "family": "metals on semiconductors and insulators", "design": {"substrate": "CoAsS", "film": "NiGe", "fit": 1}, "method": "One abrupt interface between two stoichiometric slabs in vacuum, at 0 K, with the film strained to the substrate. Indices are on the axes of each space group's standard setting. Each crystal was relaxed beforehand in r²SCAN+rVV10 in VASP. The learned potential PET-MAD ranked its faces and endings, and with D3 chose the arrangement, and but for magnetic metals and some other magnets set the film's thinning and inner displacements and each slab's far face, which DFT holds as they are. r²SCAN+rVV10 in our DFT code (PAW, 480 eV, dipole correction) relaxed up to 6 Å on each side of the interface, and the same atoms of each slab alone, for up to three pairs of endings. The values are those of the pair with the highest work of separation less the cost of its two cuts, which is the potential's less what the bare slabs gain in DFT. Band edges are those of the unstrained bulk crystals in HSE06, plus any spin–orbit shift from r²SCAN in VASP, lined up by the atoms' potentials in each slab's middle, and followed to the interface along any field there.", "check_against_measurements": {"summary": "The barriers were compared with published measurements on 249 pairs, whatever face was measured and with a pair's two barriers related by its measured gap, and were 0.45 eV off for electrons and 0.53 for holes (root mean square), with the largest misses on wide gaps. Their differences between two substrates under one metal beat predicting none, though for electrons only narrowly without the gaps of over 5 eV, but those between two metals on one substrate didn't: they were 0.44 eV off against 0.38, though 70% of those measured at 0.2 eV or more had the right sign. The works were compared with those of 62 pairs, mostly from liquid drops on ceramics or glass and then raised by 28% (the median by which the solid metals' calculated surface energies exceed their liquids' measured surface tensions), and were 0.76 J/m² too high on average, most of all on nitrides, SiC and diamond, and their differences were worse than predicting none (1.04 against 0.54 J/m²). The dipole is unchecked. Where two metals' barriers were calculated to differ by 0.65 eV or more, the measured difference was typically a third of that, so a ranking of metals is the calculation's, and may not hold in real contacts. The 25 electron barriers that were calculated at 0.6 eV or less, with 1.5 eV or more for holes, were 0.5 eV too low on average. About a fifth of the library was added after this comparison: most of its magnets, ordered alloys and semimetals, every crystal of over 24 atoms, and those with Pr, Nd or a noble gas. Eleven electron barriers with those metals, seven of them Cr's, were then 0.77 eV off, or 0.43 without Cr on BN, which was 2.2 eV too low. Three more were stopped unfinished.", "properties": {"electron barrier": {"bar": "missed, with an error in a change of substrate of 0.63 eV, against a bar of 0.40 and 1.31 for predicting no change", "least_change_taken_as_resolved": "0.65 eV"}, "hole barrier": {"bar": "missed, with an error in a change of substrate of 0.80 eV, against a bar of 0.40 and 1.71 for predicting no change", "least_change_taken_as_resolved": "0.8 eV"}}, "failed": {"a barrier's change between two metals on one substrate": "an error of 0.44 eV, against a bar of 0.40 and 0.38 for predicting no change", "work of separation": "an error in a change of 1.04 J/m², against a bar of 0.45 and 0.54 for predicting no change"}}, "known_limit": "Against measurements of liquid metals on crystals with a gap, this method's works of separation did worse than predicting no change. They are those of ideal, clean faces, and can be many times the measured ones, above all on diamond, SiC and nitrides.", "warnings": ["Nothing tests how far the two crystals would react in time, or whether this interface could be grown. Other faces, endings or oxygen contents can give very different values."], "substrate": {"formula": "CoAsS", "space_group": "Pca2_1", "lattice_lengths_A": [5.544, 5.55, 5.539], "face": "(010)", "cells_in_the_ending": 1, "outer_planes_before_relaxing": "S₂, Co₂ at 0.6 Å, As₂ at 1.3 Å, As₂ at 2.8 Å", "on_the_relaxed_bare_face": "each element's outermost atom lies at a depth of 0.0 Å for S, 0.7 Å for Co and 1.2 Å for As", "hse06_gap_eV": 1.78, "r2scan_rvv10_gap_without_spin_orbit_coupling_eV": 1.12, "spin_orbit_coupling_included": true, "bare_ionisation_energy_eV": 6.12, "bare_electron_affinity_eV": 4.33}, "film": {"formula": "NiGe", "space_group": "Pnma", "lattice_lengths_A": [5.315, 3.426, 5.777], "face": "(001)", "cells_in_the_ending": 1, "outer_planes_before_relaxing": "Ge, Ni at 0.6 Å, Ni at 1.3 Å, Ge at 1.9 Å", "on_the_relaxed_bare_face": "each element's outermost atom lies at a depth of 0.0 Å for Ge and 0.8 Å for Ni", "note": "The lattice lengths are the unstrained crystal's, and the bare levels the strained film's.", "bare_work_function_eV": 4.59}, "fit": "5 cells of NiGe(001) on 3 of CoAsS(010), with [100] along [001], in 92.1 Å² and 224 atoms; the film is strained by +4.2% and −2.9% in the plane and −0.7% along its normal", "values": {"electron_barrier_eV": 0.75, "hole_barrier_eV": 1.03, "work_of_separation_J_per_m2": 1.46, "shortest_distance_across_A": 2.18, "interface_dipole_eV": -0.5}, "standard_errors": {}, "definitions": {"electron_barrier_eV": "The substrate's conduction edge less the Fermi level.", "hole_barrier_eV": "The Fermi level less the substrate's valence edge.", "work_of_separation_J_per_m2": "The energy to part the interface into two relaxed slabs, with the film still strained.", "shortest_distance_across_A": "The shortest distance between an atom of the substrate and one of the film.", "interface_dipole_eV": "How far joining raises the film's levels against the substrate's, from where a common vacuum level puts them."}, "search": ["the learned potential PET-MAD, with D3's dispersion, relaxed 32 placings, and has a work of separation of 1.61 J/m² for this one", "CoAsS ends, before relaxing and in one cell of its face, in S₂, Co₂ at 0.6 Å, As₂ at 1.3 Å, As₂ at 2.8 Å", "NiGe ends, before relaxing and in one cell of its face, in Ge, Ni at 0.6 Å, Ni at 1.3 Å, Ge at 1.9 Å"], "other_endings": [], "bonding": "shortest distance across 2.18 Å (Ni–S, the film's atom first); contacts within 1.17 times their covalent radii and 0.7 Å of both atoms' shortest: Ni–S 4.3 per nm² at 2.18–2.56 Å, Ge–S 2.2 per nm² at 2.29 Å, Ge–Co 4.3 per nm² at 2.38–2.72 Å, Ni–Co 1.1 per nm² at 2.78 Å", "structure": {"cell_A": [[5.539, 0.0, 0.0], [0.0, 16.632, 0.0], [0.0, 0.0, 46.08]], "symbols": "S S Co Co As As As As Co Co S S S S Co Co As As As As Co Co S S S S Co Co As As As As Co Co S S S S Co Co As As As As Co Co S S S S Co Co As As As As Co Co S S S S Co Co As As As As Co Co S S S S Co Co As As As As Co Co S S S S Co Co As As As As Co Co S S S S Co Co As As As As Co Co S S S S Co Co As As As As Co Co S S S S Co Co As As As As Co Co S S S S Co Co As As As As Co Co S S Ge Ni Ni Ge Ge Ni Ni Ge Ge Ni Ni Ge Ge Ni Ni Ge Ge Ni Ni Ge Ge Ni Ni Ge Ge Ni Ni Ge Ge Ni Ni Ge Ge Ni Ni Ge Ge Ni Ni Ge Ge Ni Ni Ge Ge Ni Ni Ge Ge Ni Ni Ge Ge Ni Ni Ge Ge Ni Ni Ge Ge Ni Ni Ge Ge Ni Ni Ge Ge Ni Ni Ge Ge Ni Ni Ge Ge Ni Ni Ge", "substrate_atoms": 144, "positions_from_the_learned_potential_A": [[3.51, 4.84, 6.75], [0.74, 3.47, 6.75], [5.51, 5.44, 7.43], [2.74, 2.87, 7.43], [2.1, 0.67, 7.94], [4.87, 2.1, 7.94], [4.87, 4.87, 9.5], [2.1, 3.44, 9.5], [2.76, 0.04, 10.2], [5.53, 2.73, 10.2], [0.68, 0.66, 10.79], [3.45, 2.11, 10.8], [3.44, 4.89, 12.24], [0.67, 3.43, 12.24], [0.0, 5.52, 12.86], [2.77, 2.8, 12.86], [2.12, 0.66, 13.57], [4.89, 2.11, 13.57], [4.89, 4.88, 15.02], [2.12, 3.44, 15.02], [2.77, 0.03, 15.74], [0.0, 2.74, 15.74], [0.67, 0.65, 16.35], [3.44, 2.12, 16.35], [3.44, 4.89, 17.79], [0.67, 3.43, 17.79], [0.0, 5.52, 18.41], [2.77, 2.8, 18.41], [2.12, 0.66, 19.12], [4.89, 2.11, 19.12], [4.89, 4.88, 20.57], [2.12, 3.44, 20.57], [2.77, 0.03, 21.29], [0.0, 2.74, 21.29], [0.67, 0.65, 21.9], [3.44, 2.12, 21.9], [3.45, 4.87, 23.33], [0.67, 3.43, 23.34], [5.54, 5.49, 23.95], [2.76, 2.8, 23.96], [2.11, 0.67, 24.67], [4.88, 2.11, 24.65], [4.87, 4.83, 26.17], [2.12, 3.47, 26.18], [2.7, 0.08, 26.86], [0.02, 2.7, 26.81], [0.63, 0.68, 27.37], [3.54, 2.11, 27.44], [3.51, 10.38, 6.75], [0.74, 9.02, 6.75], [5.51, 10.98, 7.43], [2.74, 8.42, 7.43], [2.1, 6.22, 7.94], [4.87, 7.64, 7.94], [4.87, 10.41, 9.5], [2.1, 8.99, 9.5], [2.76, 5.59, 10.2], [5.53, 8.27, 10.2], [0.68, 6.21, 10.79], [3.45, 7.65, 10.8], [3.44, 10.43, 12.24], [0.67, 8.97, 12.24], [0.0, 11.06, 12.86], [2.77, 8.34, 12.86], [2.12, 6.21, 13.57], [4.89, 7.65, 13.57], [4.89, 10.42, 15.02], [2.12, 8.98, 15.02], [2.77, 5.57, 15.74], [0.0, 8.29, 15.74], [0.67, 6.2, 16.35], [3.44, 7.66, 16.35], [3.44, 10.43, 17.79], [0.67, 8.97, 17.79], [0.0, 11.06, 18.41], [2.77, 8.34, 18.41], [2.12, 6.21, 19.12], [4.89, 7.65, 19.12], [4.89, 10.42, 20.57], [2.12, 8.98, 20.57], [2.77, 5.57, 21.29], [0.0, 8.29, 21.29], [0.67, 6.2, 21.9], [3.44, 7.66, 21.9], [3.45, 10.41, 23.33], [0.71, 8.97, 23.36], [5.54, 11.04, 23.96], [2.81, 8.34, 23.97], [2.13, 6.2, 24.62], [4.93, 7.66, 24.69], [4.88, 10.41, 26.23], [2.2, 9.01, 26.2], [2.78, 5.62, 26.76], [0.08, 8.33, 26.86], [0.78, 6.32, 27.23], [3.58, 7.62, 27.46], [3.51, 15.93, 6.75], [0.74, 14.56, 6.75], [5.51, 16.53, 7.43], [2.74, 13.96, 7.43], [2.1, 11.76, 7.94], [4.87, 13.18, 7.94], [4.87, 15.96, 9.5], [2.1, 14.53, 9.5], [2.76, 11.13, 10.2], [5.53, 13.81, 10.2], [0.68, 11.75, 10.79], [3.45, 13.2, 10.8], [3.44, 15.98, 12.24], [0.67, 14.51, 12.24], [0.0, 16.6, 12.86], [2.77, 13.89, 12.86], [2.12, 11.75, 13.57], [4.89, 13.2, 13.57], [4.89, 15.97, 15.02], [2.12, 14.52, 15.02], [2.77, 11.12, 15.74], [0.0, 13.83, 15.74], [0.67, 11.74, 16.35], [3.44, 13.21, 16.35], [3.44, 15.98, 17.79], [0.67, 14.51, 17.79], [0.0, 16.6, 18.41], [2.77, 13.89, 18.41], [2.12, 11.75, 19.12], [4.89, 13.2, 19.12], [4.89, 15.97, 20.57], [2.12, 14.52, 20.57], [2.77, 11.12, 21.29], [0.0, 13.83, 21.29], [0.67, 11.74, 21.9], [3.44, 13.21, 21.9], [3.43, 15.99, 23.35], [0.68, 14.52, 23.34], [5.52, 16.6, 23.95], [2.77, 13.91, 23.95], [2.13, 11.74, 24.63], [4.89, 13.2, 24.62], [4.79, 15.95, 26.17], [2.09, 14.58, 26.15], [2.79, 11.19, 26.77], [5.52, 13.85, 26.71], [0.78, 11.92, 27.19], [3.54, 13.21, 27.39], [4.94, 7.38, 39.33], [3.37, 9.04, 38.78], [0.54, 9.04, 38.16], [2.2, 7.38, 37.64], [4.36, 9.04, 36.62], [0.5, 7.38, 36.02], [3.25, 7.38, 35.36], [1.55, 9.04, 34.72], [4.96, 7.35, 33.83], [3.33, 9.02, 33.23], [0.48, 8.99, 32.55], [2.2, 7.4, 31.93], [4.29, 9.01, 30.94], [0.43, 7.31, 30.48], [3.01, 7.63, 29.6], [1.14, 9.0, 28.92], [4.94, 10.7, 39.33], [3.37, 12.37, 38.78], [0.54, 12.37, 38.16], [2.2, 10.7, 37.64], [4.36, 12.37, 36.62], [0.5, 10.7, 36.02], [3.25, 10.71, 35.36], [1.55, 12.36, 34.72], [4.98, 10.73, 33.78], [3.3, 12.4, 33.15], [0.51, 12.41, 32.48], [2.19, 10.68, 31.99], [4.4, 12.26, 30.81], [0.43, 10.53, 30.53], [2.98, 10.55, 29.71], [1.36, 12.23, 29.37], [4.94, 14.03, 39.33], [3.37, 15.69, 38.78], [0.54, 15.7, 38.16], [2.2, 14.03, 37.64], [4.36, 15.69, 36.62], [0.5, 14.03, 36.02], [3.25, 14.03, 35.36], [1.55, 15.69, 34.72], [4.95, 14.09, 33.74], [3.27, 15.77, 33.03], [0.49, 15.71, 32.39], [2.21, 14.05, 31.8], [4.27, 15.71, 30.69], [0.55, 14.27, 30.15], [3.2, 13.74, 29.54], [2.09, 15.7, 28.96], [4.94, 0.72, 39.33], [3.37, 2.39, 38.78], [0.54, 2.39, 38.16], [2.2, 0.72, 37.64], [4.36, 2.39, 36.62], [0.5, 0.72, 36.02], [3.25, 0.73, 35.36], [1.55, 2.38, 34.72], [4.98, 0.7, 33.77], [3.27, 2.3, 33.11], [0.5, 2.37, 32.48], [2.15, 0.74, 31.67], [4.45, 2.36, 30.81], [0.47, 0.54, 30.01], [2.99, 1.22, 29.39], [1.04, 2.75, 28.98], [4.94, 4.05, 39.33], [3.37, 5.71, 38.78], [0.54, 5.72, 38.16], [2.2, 4.05, 37.64], [4.36, 5.72, 36.62], [0.5, 4.05, 36.02], [3.25, 4.05, 35.36], [1.55, 5.71, 34.72], [4.95, 4.03, 33.76], [3.29, 5.71, 33.15], [0.47, 5.74, 32.54], [2.19, 4.03, 31.92], [4.18, 5.79, 30.81], [0.36, 4.27, 30.52], [3.07, 3.9, 29.65], [1.68, 5.73, 29.24]], "relaxed_positions_A": [[3.51, 4.84, 6.75], [0.74, 3.47, 6.75], [5.51, 5.44, 7.43], [2.74, 2.87, 7.43], [2.1, 0.67, 7.94], [4.87, 2.1, 7.94], [4.87, 4.87, 9.5], [2.1, 3.44, 9.5], [2.76, 0.04, 10.2], [5.53, 2.73, 10.2], [0.68, 0.66, 10.79], [3.45, 2.11, 10.8], [3.44, 4.89, 12.24], [0.67, 3.43, 12.24], [0.0, 5.52, 12.86], [2.77, 2.8, 12.86], [2.12, 0.66, 13.57], [4.89, 2.11, 13.57], [4.89, 4.88, 15.02], [2.12, 3.44, 15.02], [2.77, 0.03, 15.74], [0.0, 2.74, 15.74], [0.67, 0.65, 16.35], [3.44, 2.12, 16.35], [3.44, 4.89, 17.79], [0.67, 3.43, 17.79], [0.0, 5.52, 18.41], [2.77, 2.8, 18.41], [2.12, 0.66, 19.12], [4.89, 2.11, 19.12], [4.89, 4.88, 20.57], [2.12, 3.44, 20.57], [2.77, 0.03, 21.29], [0.0, 2.74, 21.29], [0.67, 0.65, 21.9], [3.44, 2.12, 21.9], [3.46, 4.88, 23.34], [0.67, 3.42, 23.34], [5.55, 5.5, 23.96], [2.77, 2.8, 23.95], [2.09, 0.68, 24.66], [4.88, 2.1, 24.65], [4.89, 4.81, 26.2], [2.13, 3.45, 26.17], [2.69, 0.07, 26.85], [0.05, 2.68, 26.82], [0.61, 0.64, 27.39], [3.56, 2.07, 27.43], [3.51, 10.38, 6.75], [0.74, 9.02, 6.75], [5.51, 10.98, 7.43], [2.74, 8.42, 7.43], [2.1, 6.22, 7.94], [4.87, 7.64, 7.94], [4.87, 10.41, 9.5], [2.1, 8.99, 9.5], [2.76, 5.59, 10.2], [5.53, 8.27, 10.2], [0.68, 6.21, 10.79], [3.45, 7.65, 10.8], [3.44, 10.43, 12.24], [0.67, 8.97, 12.24], [0.0, 11.06, 12.86], [2.77, 8.34, 12.86], [2.12, 6.21, 13.57], [4.89, 7.65, 13.57], [4.89, 10.42, 15.02], [2.12, 8.98, 15.02], [2.77, 5.57, 15.74], [0.0, 8.29, 15.74], [0.67, 6.2, 16.35], [3.44, 7.66, 16.35], [3.44, 10.43, 17.79], [0.67, 8.97, 17.79], [0.0, 11.06, 18.41], [2.77, 8.34, 18.41], [2.12, 6.21, 19.12], [4.89, 7.65, 19.12], [4.89, 10.42, 20.57], [2.12, 8.98, 20.57], [2.77, 5.57, 21.29], [0.0, 8.29, 21.29], [0.67, 6.2, 21.9], [3.44, 7.66, 21.9], [3.46, 10.43, 23.34], [0.68, 8.97, 23.36], [5.55, 11.06, 23.97], [2.8, 8.35, 23.96], [2.14, 6.21, 24.63], [4.91, 7.65, 24.67], [4.88, 10.38, 26.24], [2.2, 9.01, 26.19], [2.8, 5.6, 26.77], [0.1, 8.3, 26.84], [0.77, 6.28, 27.21], [3.6, 7.6, 27.47], [3.51, 15.93, 6.75], [0.74, 14.56, 6.75], [5.51, 16.53, 7.43], [2.74, 13.96, 7.43], [2.1, 11.76, 7.94], [4.87, 13.18, 7.94], [4.87, 15.96, 9.5], [2.1, 14.53, 9.5], [2.76, 11.13, 10.2], [5.53, 13.81, 10.2], [0.68, 11.75, 10.79], [3.45, 13.2, 10.8], [3.44, 15.98, 12.24], [0.67, 14.51, 12.24], [0.0, 16.6, 12.86], [2.77, 13.89, 12.86], [2.12, 11.75, 13.57], [4.89, 13.2, 13.57], [4.89, 15.97, 15.02], [2.12, 14.52, 15.02], [2.77, 11.12, 15.74], [0.0, 13.83, 15.74], [0.67, 11.74, 16.35], [3.44, 13.21, 16.35], [3.44, 15.98, 17.79], [0.67, 14.51, 17.79], [0.0, 16.6, 18.41], [2.77, 13.89, 18.41], [2.12, 11.75, 19.12], [4.89, 13.2, 19.12], [4.89, 15.97, 20.57], [2.12, 14.52, 20.57], [2.77, 11.12, 21.29], [0.0, 13.83, 21.29], [0.67, 11.74, 21.9], [3.44, 13.21, 21.9], [3.43, 15.99, 23.34], [0.66, 14.53, 23.33], [5.52, 16.6, 23.95], [2.77, 13.91, 23.95], [2.14, 11.76, 24.63], [4.87, 13.19, 24.61], [4.8, 15.94, 26.14], [2.11, 14.56, 26.14], [2.8, 11.18, 26.78], [5.52, 13.83, 26.71], [0.8, 11.91, 27.19], [3.55, 13.19, 27.4], [4.91, 7.39, 39.35], [3.34, 9.05, 38.8], [0.51, 9.06, 38.18], [2.18, 7.39, 37.66], [4.33, 9.05, 36.64], [0.47, 7.39, 36.05], [3.22, 7.39, 35.38], [1.53, 9.05, 34.74], [4.93, 7.36, 33.84], [3.3, 9.05, 33.24], [0.46, 8.99, 32.56], [2.19, 7.4, 31.94], [4.27, 9.0, 30.94], [0.45, 7.32, 30.46], [3.0, 7.59, 29.63], [1.19, 9.03, 28.91], [4.91, 10.71, 39.35], [3.34, 12.38, 38.8], [0.51, 12.38, 38.18], [2.18, 10.71, 37.66], [4.33, 12.38, 36.64], [0.47, 10.71, 36.05], [3.22, 10.72, 35.38], [1.53, 12.37, 34.74], [4.97, 10.74, 33.79], [3.27, 12.4, 33.16], [0.48, 12.46, 32.5], [2.17, 10.68, 31.98], [4.37, 12.25, 30.84], [0.4, 10.52, 30.54], [2.97, 10.55, 29.69], [1.34, 12.22, 29.39], [4.91, 14.04, 39.35], [3.34, 15.7, 38.8], [0.51, 15.71, 38.18], [2.18, 14.04, 37.66], [4.33, 15.7, 36.64], [0.47, 14.04, 36.05], [3.22, 14.04, 35.38], [1.53, 15.7, 34.74], [4.91, 14.09, 33.77], [3.23, 15.78, 33.04], [0.48, 15.68, 32.41], [2.21, 14.05, 31.8], [4.28, 15.71, 30.7], [0.56, 14.3, 30.12], [3.19, 13.73, 29.55], [2.13, 15.7, 28.94], [4.91, 0.74, 39.35], [3.34, 2.4, 38.8], [0.51, 2.4, 38.18], [2.18, 0.73, 37.66], [4.33, 2.4, 36.64], [0.47, 0.73, 36.05], [3.22, 0.74, 35.38], [1.53, 2.4, 34.74], [4.96, 0.7, 33.78], [3.25, 2.3, 33.11], [0.48, 2.39, 32.53], [2.1, 0.76, 31.66], [4.46, 2.33, 30.83], [0.49, 0.5, 29.94], [3.0, 1.23, 29.37], [1.06, 2.76, 28.99], [4.91, 4.06, 39.35], [3.34, 5.72, 38.8], [0.51, 5.73, 38.18], [2.18, 4.06, 37.66], [4.33, 5.73, 36.64], [0.47, 4.06, 36.05], [3.22, 4.07, 35.38], [1.53, 5.72, 34.74], [4.93, 4.04, 33.79], [3.26, 5.7, 33.17], [0.44, 5.74, 32.56], [2.17, 4.03, 31.92], [4.19, 5.8, 30.85], [0.33, 4.25, 30.54], [3.14, 3.92, 29.67], [1.66, 5.69, 29.24]], "largest_force_eV_per_A": 0.076}, "run_times": ["structure search with the learned potential PET-MAD and D3 (224 atoms): 397 s on 16 vCPUs (AMD EPYC).", "r²SCAN+rVV10 potentials and edges of a bulk crystal in our DFT code (12 atoms): 11 s on 16 vCPUs (Intel Xeon).", "HSE06 band edges of a bulk crystal in our DFT code (12 atoms): 16 s on 16 vCPUs (AMD EPYC).", "r²SCAN+rVV10 relaxation of a slab in our DFT code, 3 runs (80 to 224 atoms): 168 to 3,348 s each on 16 vCPUs (AMD EPYC).", "r²SCAN+rVV10 single point of a slab in our DFT code (224 atoms): 269 s on 60 vCPUs (AMD EPYC).", "r²SCAN+rVV10 single point of a slab in our DFT code, 2 runs (80 to 144 atoms): 92 to 232 s each on 16 vCPUs (AMD EPYC)."]}